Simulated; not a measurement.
{"formula": "Sr2Pt7O18", "space_group": "P-1", "property": "Bader charges", "method": {"name": "r²SCAN, with Bader's analysis of the density", "program": "our DFT code", "known_error": "In our tests on over 100 crystals, our DFT code's and VASP's mean charges of an element differed by 0.01 e in the median, and by about 0.3 e at most, in perchlorates, where our DFT code's match a calculation with all the electrons."}, "notes": ["Sites are numbered by element in the order of the structure's list, and are given only where an element's atoms differ by 0.05 e or more.", "A Bader charge is not an oxidation state: in a salt it's usually smaller, and in an alloy it also counts how the atoms share the space.", "Our own script averages the atoms' charges, and gives any maximum of the density on a bond between two like atoms of a non-metal or metalloid to those atoms.", "Electrons between the atoms, as in an electride, count as an atom's unless the density has a maximum there.", "The values leave out spin–orbit coupling.", "The remaining notes are on the crystal's structure and ground state.", "Without a U, r²SCAN can turn an insulating oxide or halide with moments into a metal.", "r²SCAN can give a metal moments that are too large, or that the real one lacks, and can choose the wrong order."], "caution": "The crystal's structure or ground state is in some doubt; see the notes after the results.", "values": {"mean_charges_e": {"Sr": 1.7, "Pt": 1.74, "O": -0.86}, "charges_of_unlike_sites_e": {"Pt1": 1.8, "Pt2": 1.72, "Pt3": 1.76, "Pt4": 1.69, "O1": -0.87, "O2": -0.91, "O3": -0.86, "O4": -0.73, "O5": -0.93, "O6": -0.93, "O7": -0.86, "O8": -0.93, "O9": -0.78}, "mean_basin_volumes_Å3": {"Sr": 16.4, "Pt": 12.1, "O": 11.0}}, "structure": {"cell": {"a": 6.687, "b": 7.058, "c": 7.437, "alpha": 92.02, "beta": 96.83, "gamma": 114.25}, "sites": [["Sr", "2i", 0.3195, 0.6908, 0.1138], ["Pt", "1a", 0, 0, 0], ["Pt", "2i", 0.1764, 0.3808, 0.7002], ["Pt", "2i", 0.1939, 0.8755, 0.683], ["Pt", "2i", 0.3987, 0.2857, 0.3855], ["O", "2i", 0.0771, 0.2828, 0.9318], ["O", "2i", 0.0892, 0.6008, 0.7824], ["O", "2i", 0.0916, 0.104, 0.2645], ["O", "2i", 0.1215, 0.7765, 0.426], ["O", "2i", 0.2831, 1.0013, 0.9386], ["O", "2i", 0.3057, 0.1782, 0.6253], ["O", "2i", 0.3065, 0.5109, 0.4765], ["O", "2i", 0.4829, 0.5599, 0.8236], ["O", "2i", 0.496, 0.0716, 0.3201]], "relaxed_in": "r²SCAN", "starting_structure": "a guess, made by putting other elements into another crystal's structure, and relaxing or resizing it with learned potentials"}, "ground_state": {"method": "r²SCAN", "program": "our DFT code", "energy_above_hull_meV_per_atom": 0, "magnetic_order": "ferromagnetic", "kind_of_order_is_decided_in_this_method": false}, "notes_on_the_results": {"notes": ["The remaining notes are on the crystal's structure and ground state.", "The magnetic order is undecided, since the lowest states are too close to rank with confidence.", "Spin–orbit coupling takes the ground state's density of states at the Fermi level from 0.18 to 0.26 per eV per atom."]}, "run_times": {"this_property": ["Our DFT code, r²SCAN single point with Bader charges (27 atoms, 336 k-points, spin-polarised): 2.9 min on 16 vCPUs (AMD EPYC)."]}}